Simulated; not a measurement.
{"material": "P6₃mc KSnAs(10-10) on P-3m1 BaMg₂Bi₂(0001)", "family": "junctions of semiconductors and insulators", "design": {"substrate": "BaMg2Bi2", "film": "KSnAs", "fit": 1}, "method": "One abrupt interface between two stoichiometric slabs in vacuum, at 0 K, with the film strained to the substrate. Indices are on the axes of each space group's standard setting. Each crystal was relaxed beforehand in r²SCAN+rVV10 in VASP. The learned potential PET-MAD ranked its faces and endings, and with D3 chose the arrangement, and but for magnetic metals and some other magnets set the film's thinning and inner displacements and each slab's far face, which DFT holds as they are. r²SCAN+rVV10 in our DFT code (PAW, 480 eV, dipole correction) relaxed up to 6 Å on each side of the interface, and the same atoms of each slab alone, for up to three pairs of endings. The values are those of the pair with the highest work of separation less the cost of its two cuts, which is the potential's less what the bare slabs gain in DFT. Band edges are those of the unstrained bulk crystals in HSE06, plus any spin–orbit shift, lined up by the atoms' potentials in each slab's middle, and followed to the interface along any field there. The spin–orbit shifts of BaMg₂Bi₂ are HSE06's own, on that build. They're how far the whole zone's edges move, against the mean potential, when the coupling is turned on. The spin–orbit shifts of KSnAs are from r²SCAN in VASP.", "check_against_measurements": {"summary": "The valence offsets were compared with published measurements on 103 pairs, whatever face was measured, and the conduction offsets on 40, many of them derived from measured gaps. They were 0.91 and 0.93 eV off (root mean square). Half of the valence offsets were within 0.38 eV, but 19 missed by over 1 eV, and the worst by 3.9 eV. Sorted afterwards, those with a face that is said to be made neutral by a partly filled plane, or with a warning of a field, did no better than predicting no change, and those with a gap of over 6 eV were about 1.2 eV off. The work and the dipole are unchecked. About a fifth of the library was added after this comparison: most of its magnets, ordered alloys and semimetals, every crystal of over 24 atoms, and those with Pr, Nd or a noble gas.", "properties": {"valence offset": {"bar": "missed, with a mean error in a change of 0.92 eV, against a bar of 0.35 and 1.76 for predicting no change", "least_change_taken_as_resolved": "0.95 eV"}, "conduction offset": {"bar": "missed, with a mean error in a change of 0.70 eV, against a bar of 0.35 and 1.42 for predicting no change", "least_change_taken_as_resolved": "0.95 eV"}}}, "warnings": ["Nothing tests how far the two crystals would react in time, or whether this interface could be grown. Other faces, endings or oxygen contents can give very different values."], "caution": "Some of these results are doubtful; see the notes after them.", "substrate": {"formula": "BaMg2Bi2", "space_group": "P-3m1", "lattice_lengths_A": [4.86, 4.86, 8.248], "face": "(0001)", "cells_in_the_ending": 1, "outer_planes_before_relaxing": "Mg, Bi at 0.9 Å", "on_the_relaxed_bare_face": "each element's outermost atom lies at a depth of 0.0 Å for Mg, 0.6 Å for Bi and 2.9 Å for Ba", "hse06_gap_eV": 0.49, "r2scan_rvv10_gap_without_spin_orbit_coupling_eV": 1.05, "spin_orbit_coupling_included": true, "bare_ionisation_energy_eV": 3.51, "bare_electron_affinity_eV": 3.02}, "film": {"formula": "KSnAs", "space_group": "P6_3mc", "lattice_lengths_A": [4.12, 4.12, 12.69], "face": "(10-10)", "cells_in_the_ending": 1, "outer_planes_before_relaxing": "Sn, KAs at 1.2 Å, KAs at 2.4 Å (the cut goes through a plane of Sn₂, and leaves it partly filled, with Sn)", "on_the_relaxed_bare_face": "each element's outermost atom lies at a depth of 0.0 Å for K, 0.0 Å for Sn and 0.5 Å for As", "note": "The lattice lengths are the unstrained crystal's, and the bare levels the strained film's.", "hse06_gap_eV": 0.86, "r2scan_rvv10_gap_without_spin_orbit_coupling_eV": 0.72, "spin_orbit_coupling_included": true, "bare_ionisation_energy_eV": 3.16, "bare_electron_affinity_eV": 2.3}, "fit": "2 cells of KSnAs(10-10) on 5 of BaMg₂Bi₂(0001), with [1-210] along [1-100], in 102.3 Å² and 159 atoms; the film is strained by +2.2% and −4.2% in the plane and +1.0% along its normal", "values": {"valence_offset_eV": -0.06, "conduction_offset_eV": 0.31, "work_of_separation_J_per_m2": 0.64, "shortest_distance_across_A": 2.69, "interface_dipole_eV": -0.41, "alignment": "between types I and II, as the two valence edges are nearly level"}, "standard_errors": {}, "definitions": {"valence_offset_eV": "The film's valence edge less the substrate's.", "conduction_offset_eV": "The film's conduction edge less the substrate's.", "work_of_separation_J_per_m2": "The energy to part the interface into two relaxed slabs, with the film still strained.", "shortest_distance_across_A": "The shortest distance between an atom of the substrate and one of the film.", "interface_dipole_eV": "How far joining raises the film's levels against the substrate's, from where a common vacuum level puts them."}, "search": ["the learned potential PET-MAD, with D3's dispersion, relaxed 32 placings, and has a work of separation of 0.66 J/m² for this one", "BaMg₂Bi₂ ends, before relaxing and in one cell of its face, in Mg, Bi at 0.9 Å", "KSnAs ends, before relaxing and in one cell of its face, in Sn, KAs at 1.2 Å, KAs at 2.4 Å (the cut goes through a plane of Sn₂, and leaves it partly filled, with Sn)"], "other_endings": [], "bonding": "shortest distance across 2.69 Å (As–Mg, the film's atom first); contacts within 1.17 times their covalent radii and 0.7 Å of both atoms' shortest: As–Mg 3.9 per nm² at 2.69–3.01 Å, Sn–Mg 2.0 per nm² at 2.86–3.09 Å, Sn–Bi 2.0 per nm² at 3.05–3.12 Å, K–Mg 2.9 per nm² at 3.34–3.59 Å, K–Bi 2.9 per nm² at 3.58–4.05 Å", "structure": {"cell_A": [[0.0, 8.419, 0.0], [-12.151, -4.209, 0.0], [0.0, 0.0, 61.44]], "symbols": "Mg Bi Ba Bi Mg Mg Bi Ba Bi Mg Mg Bi Ba Bi Mg Mg Bi Ba Bi Mg Mg Bi Ba Bi Mg Mg Bi Ba Bi Mg Mg Bi Ba Bi Mg Mg Bi Ba Bi Mg Mg Bi Ba Bi Mg Mg Bi Ba Bi Mg Mg Bi Ba Bi Mg Mg Bi Ba Bi Mg Mg Bi Ba Bi Mg Mg Bi Ba Bi Mg Mg Bi Ba Bi Mg Sn K As K As Sn Sn K As K As Sn Sn K As K As Sn Sn K As K As Sn Sn K As K As Sn Sn K As K As Sn Sn K As K As Sn Sn K As K As Sn Sn K As K As Sn Sn K As K As Sn Sn K As K As Sn Sn K As K As Sn Sn K As K As Sn Sn K As K As Sn", "substrate_atoms": 75, "positions_from_the_learned_potential_A": [[-7.29, 1.41, 6.81], [-9.72, 2.81, 7.36], [-9.72, 0.0, 9.66], [-7.29, 1.4, 11.87], [-9.72, 2.81, 12.8], [-7.29, 1.4, 14.81], [-9.72, 2.81, 15.75], [-9.72, -0.0, 17.93], [-7.29, 1.4, 20.11], [-9.72, 2.81, 21.05], [-7.29, 1.4, 23.06], [-9.72, 2.81, 23.99], [-9.56, 0.03, 26.37], [-6.96, 1.19, 28.74], [-8.64, 2.96, 30.02], [-2.43, 1.41, 6.81], [-4.86, 2.81, 7.36], [-4.86, 0.0, 9.66], [-2.43, 1.4, 11.87], [-4.86, 2.81, 12.8], [-2.43, 1.4, 14.81], [-4.86, 2.81, 15.75], [-4.86, -0.0, 17.93], [-2.43, 1.4, 20.11], [-4.86, 2.81, 21.05], [-2.43, 1.4, 23.06], [-4.86, 2.81, 23.99], [-4.95, -0.04, 26.1], [-2.47, 1.44, 28.02], [-4.65, 3.01, 29.17], [-4.86, 5.61, 6.81], [-7.29, -1.4, 7.36], [-7.29, 4.21, 9.66], [-4.86, 5.61, 11.87], [-7.29, -1.4, 12.8], [-4.86, 5.61, 14.81], [-7.29, -1.4, 15.75], [-7.29, 4.21, 17.93], [-4.86, 5.61, 20.11], [-7.29, -1.4, 21.05], [-4.86, 5.61, 23.06], [-7.29, -1.4, 23.99], [-7.31, 4.12, 26.28], [-5.09, 5.71, 28.43], [-7.51, -1.64, 29.78], [-9.72, -2.8, 6.81], [-0.0, 2.81, 7.36], [-12.15, -4.21, 9.66], [-9.72, -2.81, 11.87], [0.0, 2.81, 12.8], [-9.72, -2.81, 14.81], [0.0, 2.81, 15.75], [0.0, 0.0, 17.93], [-9.72, -2.81, 20.11], [0.0, 2.81, 21.05], [-9.72, -2.81, 23.06], [0.0, 2.81, 23.99], [-12.08, 4.14, 26.13], [-9.71, -2.97, 28.47], [-12.14, -1.44, 28.62], [-0.0, 5.61, 6.81], [-2.43, 7.02, 7.36], [-2.43, 4.21, 9.66], [0.0, 5.61, 11.87], [-2.43, 7.02, 12.8], [0.0, 5.61, 14.81], [-2.43, 7.02, 15.75], [-2.43, 4.21, 17.93], [0.0, 5.61, 20.11], [-2.43, 7.02, 21.05], [0.0, 5.61, 23.06], [-2.43, 7.02, 23.99], [-2.52, 4.34, 26.14], [-0.1, 5.69, 28.54], [-2.75, 7.16, 29.09], [-7.5, 4.02, 54.63], [-4.61, 6.16, 54.59], [-9.12, 1.91, 54.31], [-11.47, 4.03, 53.38], [-2.75, -0.15, 53.16], [-7.75, -2.22, 51.91], [-1.71, 1.95, 51.88], [-5.07, -0.14, 50.83], [-9.06, 4.09, 50.7], [-11.26, -2.23, 49.5], [-3.01, 1.96, 49.5], [-7.81, 4.08, 48.28], [-1.73, -0.13, 48.3], [-5.18, 6.19, 47.09], [-9.09, 1.97, 47.09], [-11.26, 4.08, 45.89], [-3.01, -0.14, 45.89], [-7.81, -2.24, 44.68], [-1.73, 1.97, 44.7], [-5.18, -0.13, 43.48], [-9.09, 4.07, 43.48], [-11.26, -2.23, 42.29], [-3.01, 1.96, 42.29], [-7.81, 4.08, 41.07], [-1.73, -0.13, 41.09], [-5.18, 6.19, 39.88], [-9.09, 1.97, 39.88], [-11.26, 4.08, 38.68], [-3.01, -0.14, 38.69], [-7.81, -2.24, 37.47], [-1.73, 1.97, 37.49], [-5.18, -0.13, 36.28], [-9.09, 4.07, 36.27], [-11.04, -2.22, 34.9], [-3.13, 1.9, 35.17], [-7.64, 4.17, 33.91], [-1.68, -0.15, 34.15], [-5.18, 6.29, 32.52], [-8.97, 2.27, 32.61], [-11.17, 4.37, 31.67], [-2.76, -0.2, 31.66], [-1.61, 2.08, 30.87], [-7.5, -0.19, 54.63], [-4.61, 1.95, 54.59], [-9.12, -2.3, 54.31], [-11.47, -0.18, 53.38], [-2.75, 4.05, 53.16], [-7.75, 1.99, 51.91], [-1.71, 6.16, 51.88], [-5.07, 4.07, 50.83], [-9.06, -0.12, 50.7], [-11.26, 1.98, 49.5], [-3.01, 6.17, 49.5], [-7.81, -0.13, 48.28], [-1.73, 4.08, 48.3], [-5.18, 1.98, 47.09], [-9.09, -2.24, 47.09], [-11.26, -0.13, 45.89], [-3.01, 4.07, 45.89], [-7.81, 1.97, 44.68], [-1.73, 6.18, 44.7], [-5.18, 4.08, 43.48], [-9.09, -0.14, 43.48], [-11.26, 1.98, 42.29], [-3.01, 6.17, 42.29], [-7.81, -0.13, 41.07], [-1.73, 4.08, 41.09], [-5.18, 1.98, 39.88], [-9.09, -2.24, 39.88], [-11.26, -0.13, 38.68], [-3.01, 4.07, 38.69], [-7.81, 1.97, 37.47], [-1.73, 6.18, 37.49], [-5.18, 4.08, 36.28], [-9.09, -0.14, 36.27], [-11.22, 1.91, 34.96], [-3.02, 6.14, 35.12], [-7.73, 0.06, 33.88], [-1.79, 3.93, 34.03], [-5.33, 1.86, 32.49], [-8.53, -2.11, 32.45], [-10.46, -0.09, 31.22], [-3.16, 4.06, 31.62], [-1.18, 5.9, 31.41]], "relaxed_positions_A": [[-7.29, 1.41, 6.81], [-9.72, 2.81, 7.36], [-9.72, 0.0, 9.66], [-7.29, 1.4, 11.87], [-9.72, 2.81, 12.8], [-7.29, 1.4, 14.81], [-9.72, 2.81, 15.75], [-9.72, 0.0, 17.93], [-7.29, 1.4, 20.11], [-9.72, 2.81, 21.05], [-7.29, 1.4, 23.06], [-9.72, 2.81, 23.99], [-9.58, 0.02, 26.35], [-6.98, 1.22, 28.67], [-8.59, 3.02, 30.05], [-2.43, 1.41, 6.81], [-4.86, 2.81, 7.36], [-4.86, 0.0, 9.66], [-2.43, 1.4, 11.87], [-4.86, 2.81, 12.8], [-2.43, 1.4, 14.81], [-4.86, 2.81, 15.75], [-4.86, 0.0, 17.93], [-2.43, 1.4, 20.11], [-4.86, 2.81, 21.05], [-2.43, 1.4, 23.06], [-4.86, 2.81, 23.99], [-4.93, -0.03, 26.09], [-2.47, 1.45, 28.01], [-4.66, 3.02, 29.19], [-4.86, 5.61, 6.81], [-7.29, -1.4, 7.36], [-7.29, 4.21, 9.66], [-4.86, 5.61, 11.87], [-7.29, -1.4, 12.8], [-4.86, 5.61, 14.81], [-7.29, -1.4, 15.75], [-7.29, 4.21, 17.93], [-4.86, 5.61, 20.11], [-7.29, -1.4, 21.05], [-4.86, 5.61, 23.06], [-7.29, -1.4, 23.99], [-7.31, 4.13, 26.25], [-5.09, 5.72, 28.41], [-7.49, -1.61, 29.79], [-9.72, -2.8, 6.81], [-0.0, 2.81, 7.36], [-12.15, -4.21, 9.66], [-9.72, -2.81, 11.87], [0.0, 2.81, 12.8], [-9.72, -2.81, 14.81], [0.0, 2.81, 15.75], [0.0, 0.0, 17.93], [-9.72, -2.81, 20.11], [0.0, 2.81, 21.05], [-9.72, -2.81, 23.06], [0.0, 2.81, 23.99], [-12.08, 4.15, 26.12], [-9.71, -2.96, 28.47], [-12.13, -1.45, 28.65], [-0.0, 5.61, 6.81], [-2.43, 7.02, 7.36], [-2.43, 4.21, 9.66], [0.0, 5.61, 11.87], [-2.43, 7.02, 12.8], [0.0, 5.61, 14.81], [-2.43, 7.02, 15.75], [-2.43, 4.21, 17.93], [0.0, 5.61, 20.11], [-2.43, 7.02, 21.05], [0.0, 5.61, 23.06], [-2.43, 7.02, 23.99], [-2.51, 4.34, 26.12], [-0.08, 5.7, 28.53], [-2.74, 7.15, 29.1], [-7.49, 4.0, 54.65], [-4.6, 6.14, 54.62], [-9.11, 1.9, 54.33], [-11.46, 4.01, 53.41], [-2.75, -0.17, 53.18], [-7.74, -2.24, 51.93], [-1.7, 1.94, 51.9], [-5.07, -0.15, 50.85], [-9.05, 4.08, 50.73], [-11.25, -2.25, 49.52], [-3.01, 1.95, 49.52], [-7.8, 4.06, 48.31], [-1.72, -0.15, 48.33], [-5.18, 6.17, 47.11], [-9.08, 1.95, 47.11], [-11.25, 4.06, 45.92], [-3.01, -0.16, 45.92], [-7.8, -2.25, 44.7], [-1.72, 1.96, 44.72], [-5.18, -0.14, 43.51], [-9.08, 4.05, 43.51], [-11.25, -2.25, 42.31], [-3.01, 1.95, 42.31], [-7.8, 4.06, 41.1], [-1.72, -0.15, 41.12], [-5.18, 6.17, 39.9], [-9.08, 1.95, 39.9], [-11.25, 4.06, 38.71], [-3.01, -0.16, 38.71], [-7.8, -2.25, 37.49], [-1.72, 1.96, 37.51], [-5.18, -0.14, 36.3], [-9.08, 4.05, 36.3], [-11.01, -2.23, 34.92], [-3.14, 1.89, 35.17], [-7.63, 4.16, 33.94], [-1.67, -0.16, 34.16], [-5.18, 6.25, 32.59], [-8.94, 2.26, 32.6], [-11.17, 4.36, 31.69], [-2.79, -0.23, 31.65], [-1.62, 2.06, 30.88], [-7.49, -0.21, 54.65], [-4.6, 1.93, 54.62], [-9.11, -2.31, 54.33], [-11.46, -0.19, 53.41], [-2.75, 4.04, 53.18], [-7.74, 1.97, 51.93], [-1.7, 6.15, 51.9], [-5.07, 4.06, 50.85], [-9.05, -0.13, 50.73], [-11.25, 1.96, 49.52], [-3.01, 6.16, 49.52], [-7.8, -0.15, 48.31], [-1.72, 4.06, 48.33], [-5.18, 1.96, 47.11], [-9.08, -2.26, 47.11], [-11.25, -0.14, 45.92], [-3.01, 4.05, 45.92], [-7.8, 1.96, 44.7], [-1.72, 6.17, 44.72], [-5.18, 4.06, 43.51], [-9.08, -0.16, 43.51], [-11.25, 1.96, 42.31], [-3.01, 6.16, 42.31], [-7.8, -0.15, 41.1], [-1.72, 4.06, 41.12], [-5.18, 1.96, 39.9], [-9.08, -2.26, 39.9], [-11.25, -0.14, 38.71], [-3.01, 4.05, 38.71], [-7.8, 1.96, 37.49], [-1.72, 6.17, 37.51], [-5.18, 4.06, 36.3], [-9.08, -0.16, 36.3], [-11.19, 1.9, 34.98], [-3.02, 6.12, 35.13], [-7.73, 0.03, 33.9], [-1.78, 3.91, 34.04], [-5.32, 1.84, 32.52], [-8.54, -2.12, 32.45], [-10.45, -0.07, 31.21], [-3.2, 4.03, 31.62], [-1.18, 5.86, 31.44]], "largest_force_eV_per_A": 0.028}, "notes_on_the_results": {"warnings": ["In the slab of KSnAs, the elements' potentials have shifted from the bulk's by amounts that differ by 0.26 eV, and their mean places its edges.", "Alone, the slab of KSnAs has states deep in its gap, as a face that isn't fully reconstructed does. Its bare levels, the dipole and the work may therefore be far from a real surface's, and so may the line-up where the crystals hardly bond.", "The joined cell has next to no gap in r²SCAN, so the offsets depend on how the states there are filled.", "The joined cell has rearranged, moving an atom of Mg in BaMg₂Bi₂ by 1.4 Å and an atom of Sn in KSnAs by 1.3 Å, and another search could end elsewhere.", "The comparison with measurements had no search of the whole zone, and took every spin–orbit shift from r²SCAN, so it doesn't test how the edges of BaMg₂Bi₂ are found here."]}, "run_times": ["structure search with the learned potential PET-MAD and D3 (159 atoms): 155 s on 16 vCPUs (Intel Xeon).", "r²SCAN+rVV10 potentials and edges of a bulk crystal in our DFT code, 2 runs (5 to 6 atoms): 4 to 12 s each on 16 vCPUs (AMD EPYC, Intel Xeon).", "HSE06 band edges of a bulk crystal in our DFT code, 2 runs (5 to 6 atoms): 9 to 14 s each on 16 vCPUs (AMD EPYC).", "r²SCAN+rVV10 relaxation of a slab in our DFT code, 3 runs (75 to 159 atoms): 69 to 1,079 s each on 16 vCPUs (AMD EPYC, Intel Xeon).", "r²SCAN+rVV10 single point of a slab in our DFT code, 3 runs (75 to 159 atoms): 76 to 752 s each on 16 vCPUs (AMD EPYC, Intel Xeon).", "HSE06 band edges of BaMg₂Bi₂, at listed points and over the zone, in our DFT code (5 atoms): 14 s on 16 vCPUs (Intel Xeon).", "HSE06 band edges of BaMg₂Bi₂ over the zone, without and with spin–orbit coupling, each started from r²SCAN, in our DFT code (5 atoms): 392 s on 16 vCPUs (Intel Xeon).", "HSE06 band edges of KSnAs, at listed points and over the zone, in our DFT code (6 atoms): 16 s on 16 vCPUs (AMD EPYC)."]}